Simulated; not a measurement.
{"property": "local vibrational modes of a defect", "host": "orthorhombic Si₂N₂O", "formula": "Si2N2O", "defect": "O on a site of N", "symbol": "O_N", "charge": "+1", "space_group_of_the_host": "Cmc2_1", "series": ["Local modes of an atom on a site of N in orthorhombic Si₂N₂O", "Local modes of O_N in orthorhombic Si₂N₂O, by charge", "Local modes of O_N(+1) across hosts"], "method": "Every value is calculated by DFT, and not measured, in the plane-wave PAW program VASP 6.6.1, and is in the meta-GGA r²SCAN unless it's under another method's name. The cell has 80 sites, on the lattice of r²SCAN in our DFT code, with one mean-value k-point, a cutoff of 500 eV and the PAW files N_GW_new, O_GW_new and Si. Its charge has a uniform background, and its forces no correction for that. Each run began with a rough one in PBEsol, from neutral atoms, whose mismatch in charge can set off a BRMIX warning there. The form and spin that it starts from were the lowest at this charge in HSE06, in a search of many sites, shapes and spins in our DFT code, on an earlier build, in which this charge is stable for some Fermi levels. That leaves out states whose carrier spreads into the host's bands. Such a search misses a lower form in about 4% of cases. r²SCAN relaxed that start, and moved the light atom (O#1) by ±0.02 Å along three axes. The other force constants began as the perfect supercell's in r²SCAN, with guessed springs for new bonds. Those that a local mode needs were then calculated, by further moves along it, until at least 95% of it lay along calculated moves. That analysis is by our own code. To compare methods, the screened hybrid HSE06 and the GGAs PBEsol and RPBE were each set to relax the defect in that cell, and to move one light atom there along its stiffest axis. All keep that one lattice. Each method's own would change its values. There is no dispersion term, spin–orbit coupling, temperature or zero-point expansion of the lattice.", "lab_check": "For modes of heavier atoms, r²SCAN passed a check against 45 measured lines in semiconductors, with none in an oxide. It found no mode for one. Its harmonic values of the rest were 2.0% off on average and 9% at worst, and its changes between defects in one host were 8% off, with the right sign in 269 of the 270 that were over 3%. HSE06 was about 2% off, and PBEsol and RPBE 3 to 4% too low. Over both H and heavier atoms, 45 isotope shifts were 4.6% off. Most of the measured lines were read in abstracts, reviews and tables, and no mode in a gap of the host's bands was among them.", "known_error": "In 95 defects in oxides, nitrides and other crystals with wide gaps, a cell of about twice this size changed local modes by 0.5% on average and 2.6% at most, but for one that relaxed otherwise. A 2×2×2 k-mesh changed those of about 120 defects by 0.2% on average and 3% at most. Harder PAW files at 950 eV changed 115 defects' modes by 0.5% on average and 7% at most. Moving every atom changed three defects' by at most 0.2%. A mode near a band's edge can count as local in one cell and not in another, and one can be missed if it's weakly localised, above all in a gap, or if it lies mostly on a displaced neighbour. Under 1,000 cm⁻¹ HSE06's values, which come from its forces, are now and then rough. ", "definitions": "A local mode here lies outside the perfect crystal's phonon bands (over 1% above their top, or in a gap and 2.5% clear of them), and has at least 30% of its kinetic energy on the light atoms and their neighbours. The defect's other atoms may have modes of their own, which are given apart, and only where they were calculated and lie over 2% above the bands. The point group is that of the atoms within about 3 Å of the defect, to 0.05 Å. Modes that it makes degenerate are given as one, at their mean, since the cell's shape and its k-points can split them, and can lower the point group too. Wavenumbers are harmonic unless they're called anharmonic, and are for each element's commonest isotope. Whether a mode shows in infrared absorption or Raman scattering isn't calculated. A light atom's force constants and own wavenumbers are with every other atom held, along its three principal axes, and aren't lines of a spectrum. Its quartiles are those of the wavenumbers among which its kinetic energy along that axis is shared once all atoms move. Inside the host's bands these are rough, since they rest mostly on the perfect crystal's force constants, and are no sharp lines. A small v is a vacancy.", "structure_in_r²SCAN": {"shape": "One O lies on a 3-fold site of N, with 3 Si at 1.77 to 1.80 Å.", "point_group": "C1", "atoms_Å": {"O#1": "0.000 0.000 0.000", "Si#2": "0.423 0.163 1.712", "Si#3": "-0.927 1.299 -0.796", "Si#4": "0.429 -1.554 -0.795"}, "largest_force_left_eV/Å": 0.005}, "electrons_in_r²SCAN": {"net_spin_μB": 0, "least_gap_within_one_spin_at_the_k_point_eV": 5.9, "energies_of_other_net_spins_above_it_unrelaxed_eV": {"2 μB": 5.96}}, "top_of_the_host's_phonon_bands_in_r²SCAN": "1209 cm⁻¹, from the force constants of a perfect cell of 160 sites. Those lack the long-range field of the longest longitudinal optical waves, which may lie higher, or in a gap. Without that field a gap among the optical bands can also close, and a mode in it then isn't listed.", "local_modes": "In r²SCAN none was found about O#1, whose motion is shared among the host's own modes, or only weakly localised.", "light_atoms_in_r²SCAN": [{"atom": "O#1", "neighbours_Å": {"Si#2": 1.771, "Si#3": 1.784, "Si#4": 1.798}, "principal_axes": [{"axis": "-0.52 0.62 -0.59", "force_constant_eV/Å²": 25.2, "own_wavenumber_cm⁻¹": 655, "quartiles_cm⁻¹": [630, 670, 700]}, {"axis": "0.06 -0.66 -0.75", "force_constant_eV/Å²": 23.2, "own_wavenumber_cm⁻¹": 628, "quartiles_cm⁻¹": [570, 640, 690]}, {"axis": "0.85 0.43 -0.30", "force_constant_eV/Å²": 8.61, "own_wavenumber_cm⁻¹": 382, "quartiles_cm⁻¹": [280, 380, 430]}]}], "own_wavenumber_of_O#1_along_its_stiffest_axis": {"by_method_cm⁻¹": {"r²SCAN": 655, "HSE06": 658, "PBEsol": 643, "RPBE": 635}, "methods'_range_as_%_of_their_mean": 3.5}, "bonds_by_method_Å": {"mean from O#1 to Si#2, Si#3 and Si#4": {"r²SCAN": 1.784, "HSE06": 1.782, "PBEsol": 1.786, "RPBE": 1.794}}, "host_crystal": {"primitive_cell_Å": ["0.0000 0.0000 4.8559", "4.4423 2.7505 0.0000", "-4.4423 2.7505 0.0000"], "supercell_matrices": {"80 sites": [[0, 2, 0], [1, -1, -2], [-2, 1, 0]]}}, "run_times": ["r²SCAN relaxation, force constants and local modes, in VASP, in the small cell (80 atoms): 526 s on 16 vCPUs (Intel Xeon).", "HSE06 relaxation and displacements, in VASP, in the small cell (80 atoms): 855 s on 32 vCPUs (AMD EPYC).", "PBEsol relaxation and displacements, in VASP, in the small cell (80 atoms): 180 s on 16 vCPUs (Intel Xeon).", "RPBE relaxation and displacements, in VASP, in the small cell (80 atoms): 242 s on 16 vCPUs (Intel Xeon).", "r²SCAN single point at another spin, in VASP, in the small cell (80 atoms): 117 s on 16 vCPUs (AMD EPYC)."]}